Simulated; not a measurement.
{"series": "On SrF₂(111), one Sr atom takes one PMe₃ after another", "what_changes": "their number", "about": "These values are gathered from the members' own records, and the series may have further members that aren't given here. A pair of members is compared in the methods that have both. The methods disagree on it if two put it in opposite orders, each by more than any stated margin, and it's otherwise too close to tell if one is within that margin. Signs are counted likewise. A percentage is null where the mean size is within the margin. Agreement between methods doesn't show that they're right.", "quantities": [{"quantity": "the energy of the whole removal from this site, in eV", "methods_and_checks": ["A model of a step in thermal atomic layer etching. Materials and reagents are varied systematically, so this pair needn't be a known or workable etch. Each value is the energy of its equation's right side less the left, so a large positive one is a very unfavourable step. What isn't in square brackets is a gas. Each gas is the one written molecule, though some would condense or form dimers, as those of Al and Ga do strongly. Plane-wave PAW DFT, with no zero-point terms. Learned potentials proposed the structures, r²SCAN+rVV10 converged them, and any other method is a single point on those. RPBE has no dispersion term, so can put a state that dispersion binds, as it does a large adsorbed molecule, far too high. This sort of step hasn't been checked against measurements on surfaces. With two or more ligands on the atom, one search alone can miss a far lower form. "], "members": [{"member": "1", "note": "[surface] + PMe₃ → [vacancy] + SrF₂(PMe₃).", "r²SCAN+rVV10": 6.01, "HSE06-D3(BJ)": 5.86, "rev-vdW-DF2": 5.51, "RPBE": 4.53, "ωB97M-V": 6.13}, {"member": "2", "note": "[surface] + 2 PMe₃ → [vacancy] + SrF₂(PMe₃)₂.", "r²SCAN+rVV10": 5.27, "HSE06-D3(BJ)": 5.12, "rev-vdW-DF2": 4.86, "RPBE": 4.08, "ωB97M-V": 5.42}], "agreement": {"margin": 0.03, "all methods but RPBE": {"on_each_member's_sign": {"agree": 2, "disagree": 0}, "on_each_pair's_order": {"agree": 1, "disagree": 0}}, "all methods": {"on_each_member's_sign": {"agree": 2, "disagree": 0}, "on_each_pair's_order": {"agree": 1, "disagree": 0}}, "HSE06-D3(BJ) against r²SCAN+rVV10": {"on_each_member's_sign": {"agree": 2, "disagree": 0}, "on_each_pair's_order": {"agree": 1, "disagree": 0}, "mean_difference": -0.15, "mean_absolute_difference_as_percent_of_the_mean_size": 2.7, "mean_absolute_difference_in_changes_between_members_as_percent_of_their_mean_size": 0.0}, "rev-vdW-DF2 against r²SCAN+rVV10": {"on_each_member's_sign": {"agree": 2, "disagree": 0}, "on_each_pair's_order": {"agree": 1, "disagree": 0}, "mean_difference": -0.455, "mean_absolute_difference_as_percent_of_the_mean_size": 8.1, "mean_absolute_difference_in_changes_between_members_as_percent_of_their_mean_size": 12.2}, "ωB97M-V against r²SCAN+rVV10": {"on_each_member's_sign": {"agree": 2, "disagree": 0}, "on_each_pair's_order": {"agree": 1, "disagree": 0}, "mean_difference": 0.135, "mean_absolute_difference_as_percent_of_the_mean_size": 2.4, "mean_absolute_difference_in_changes_between_members_as_percent_of_their_mean_size": 4.1}, "RPBE against r²SCAN+rVV10": {"on_each_member's_sign": {"agree": 2, "disagree": 0}, "on_each_pair's_order": {"agree": 1, "disagree": 0}, "mean_difference": -1.33, "mean_absolute_difference_as_percent_of_the_mean_size": 23.7, "mean_absolute_difference_in_changes_between_members_as_percent_of_their_mean_size": 39.2}}}, {"quantity": "the energy of the whole removal from the bulk crystal, in eV", "methods_and_checks": ["A model of a step in thermal atomic layer etching. Materials and reagents are varied systematically, so this pair needn't be a known or workable etch. Each value is the energy of its equation's right side less the left, so a large positive one is a very unfavourable step. What isn't in square brackets is a gas. Each gas is the one written molecule, though some would condense or form dimers, as those of Al and Ga do strongly. Plane-wave PAW DFT, with no zero-point terms. Learned potentials proposed the structures, r²SCAN+rVV10 converged them, and any other method is a single point on those. RPBE has no dispersion term, so can put a state that dispersion binds, as it does a large adsorbed molecule, far too high. This sort of step hasn't been checked against measurements on surfaces. With two or more ligands on the atom, one search alone can miss a far lower form. "], "members": [{"member": "1", "note": "[Sr's share of the crystal] + PMe₃ → SrF₂(PMe₃).", "r²SCAN+rVV10": 3.85, "HSE06-D3(BJ)": 3.79, "rev-vdW-DF2": 3.49, "RPBE": 2.77, "ωB97M-V": 3.89}, {"member": "2", "note": "[Sr's share of the crystal] + 2 PMe₃ → SrF₂(PMe₃)₂.", "r²SCAN+rVV10": 3.12, "HSE06-D3(BJ)": 3.05, "rev-vdW-DF2": 2.84, "RPBE": 2.32, "ωB97M-V": 3.18}], "agreement": {"margin": 0.03, "all methods but RPBE": {"on_each_member's_sign": {"agree": 2, "disagree": 0}, "on_each_pair's_order": {"agree": 1, "disagree": 0}}, "all methods": {"on_each_member's_sign": {"agree": 2, "disagree": 0}, "on_each_pair's_order": {"agree": 1, "disagree": 0}}, "HSE06-D3(BJ) against r²SCAN+rVV10": {"on_each_member's_sign": {"agree": 2, "disagree": 0}, "on_each_pair's_order": {"agree": 1, "disagree": 0}, "mean_difference": -0.065, "mean_absolute_difference_as_percent_of_the_mean_size": 1.9, "mean_absolute_difference_in_changes_between_members_as_percent_of_their_mean_size": 1.4}, "rev-vdW-DF2 against r²SCAN+rVV10": {"on_each_member's_sign": {"agree": 2, "disagree": 0}, "on_each_pair's_order": {"agree": 1, "disagree": 0}, "mean_difference": -0.32, "mean_absolute_difference_as_percent_of_the_mean_size": 9.2, "mean_absolute_difference_in_changes_between_members_as_percent_of_their_mean_size": 11.0}, "ωB97M-V against r²SCAN+rVV10": {"on_each_member's_sign": {"agree": 2, "disagree": 0}, "on_each_pair's_order": {"agree": 1, "disagree": 0}, "mean_difference": 0.05, "mean_absolute_difference_as_percent_of_the_mean_size": 1.4, "mean_absolute_difference_in_changes_between_members_as_percent_of_their_mean_size": 2.7}, "RPBE against r²SCAN+rVV10": {"on_each_member's_sign": {"agree": 2, "disagree": 0}, "on_each_pair's_order": {"agree": 1, "disagree": 0}, "mean_difference": -0.94, "mean_absolute_difference_as_percent_of_the_mean_size": 27.0, "mean_absolute_difference_in_changes_between_members_as_percent_of_their_mean_size": 38.4}}}]}